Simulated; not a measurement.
{"formula": "Rb2CoBeH6", "space_group": "P-3m1", "property": "magnetic ground state among collinear orders", "method": {"name": "r²SCAN", "program": "dft", "known_error": "On metals of V to Ni other than oxides and halides in our tests, it told rightly whether a magnet has a net moment or is an antiferromagnet in 82 of 96, made strong magnets' net moments 14% too large on average, and gave moments to 13 of 22 that have no magnetic order. Its competing phases and elements may have used any of our builds. Put on one zero, their energies agreed within 0.13 meV per atom in nine of ten, but about one magnetic run in fifty ended in another state."}, "notes": ["The moments are spins alone, and a site's is that within a sphere whose radius is about 0.4 of its atom's shortest bond.", "The polarisation is averaged over about 0.1 eV.", "r²SCAN can give a metal moments that are too large, or that the real one lacks, and can choose the wrong order."], "caution": "Some of these results are doubtful; see the notes after them.", "values": {"magnetic_order": "ferromagnetic", "kind_of_order_is_decided_in_this_method": true, "net_moment_μB_per_formula_unit": 1.0, "magnetisation_T": 0.092, "site_moments_μB": {"Co": 0.74}, "spin_polarisation_at_fermi_level_percent": 100, "whole_band_gap_of_the_insulating_spin_eV": 2.76, "list_of_orders": [{"order": "parallel spins", "energy_meV_per_magnetic_atom": 0}, {"order": "spins opposed in none of the Co–Co pairs at 4.23 Å and 2/3 at 5.87 Å", "energy_meV_per_magnetic_atom": 8.4}, {"order": "spins opposed in half of the Co–Co pairs at 4.23 Å and none at 5.87 Å", "energy_meV_per_magnetic_atom": 50}, {"order": "spins opposed in all of the Co–Co pairs at 4.23 Å and none at 5.87 Å (0.5 μB on Co)", "energy_meV_per_magnetic_atom": 170}]}, "structure": {"cell": {"a": 5.873, "c": 4.235}, "sites": [["Rb", "2d", "1/3", "2/3", 0.2542], ["Co", "1a", 0, 0, 0], ["Be", "1b", 0, 0, 0.5], ["H", "6i", 0.1237, 0.8763, 0.7603]], "relaxed_in": "r²SCAN", "starting_structure": "a guess, made by putting other elements into another crystal's structure, and relaxing or resizing it with learned potentials"}, "ground_state": {"method": "r²SCAN", "program": "dft", "energy_above_hull_meV_per_atom": 0}, "notes_on_the_results": {"notes": ["By their coarse meshes of k-points, the list's energies can be several meV off.", "This is the lowest state found from six collinear starts. The list's distances and energies, per Co, are from rougher runs with fewer k-points, on the structure relaxed from parallel spins. With the full k-points, and relaxed only where that promised a gain, the best other state lies 5.4 meV per Co higher. The list leaves out further states, from +185 up.", "It is a half-metal, with its gap in the minority spin."]}}